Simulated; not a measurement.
{"formula": "Na3SiS3", "space_group": "P2_1/c", "property": "band gap", "method": {"name": "HSE06, without phonons or spin–orbit coupling, but for the values that name the coupling", "program": "dft", "known_error": "In our tests on 150 semiconductors to which it gave 1 to 4 eV, HSE06 missed the measured gap by 0.3 eV on average, and was up to about 1 eV too narrow in ionic ones."}, "notes": ["Coordinates of k are in the reciprocal axes of the conventional cell."], "values": {"band_gap_eV": 3.95, "gap_type": "indirect", "valence_top_at": "zone-boundary point k = (0.5, 0, 0)", "conduction_bottom_at": "Γ", "least_direct_gap_eV": 4.08, "least_direct_gap_at": "Γ", "band_gap_with_spin_orbit_eV": 3.95}, "structure": {"cell": {"a": 7.939, "b": 11.151, "c": 7.761, "beta": 118.13}, "sites": [["Na", "4e", 0.0006, 0.1692, 0.0169], ["Na", "4e", 0.2277, 0.5628, 0.222], ["Na", "4e", 0.4657, 0.2217, 0.7656], ["Si", "4e", 0.3413, 0.5088, 0.8778], ["S", "4e", 0.1714, 0.1172, 0.434], ["S", "4e", 0.2529, 0.6887, 0.8866], ["S", "4e", 0.3344, 0.028, 0.1056]], "relaxed_in": "r²SCAN", "starting_structure": "a guess, made by putting other elements into another crystal's structure, and relaxing or resizing it with learned potentials"}, "ground_state": {"method": "r²SCAN", "program": "dft", "energy_above_hull_meV_per_atom": 0, "band_gap_eV": 3.58, "magnetic_order": "none"}, "notes_on_the_results": {"notes": ["Spin–orbit coupling doesn't change the gap in r²SCAN on this structure, and so is taken not to change HSE06's."]}, "run_times": {"this_property": ["HSE06 single point with band energies (28 atoms, 12 k-points, bands at 7 k-points): 32 s on 32 vCPUs (Intel Xeon).", "r²SCAN+SOC single point with band energies (28 atoms, 18 k-points, with a search for the band edges over many further k-points): 25 s on 16 vCPUs (Intel Xeon).", "Together these used 24 vCPU-minutes.", "Of these, the runs added for a study of the band edges with spin–orbit coupling (methods run: r²SCAN+SOC) used 6.7 vCPU-minutes.", "A calculation may also rest on runs that weren't added for it."]}}